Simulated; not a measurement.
{"subject": "Diffusion of the O vacancy, at charge +2, along the (100) twin boundary of ZrO2 (monoclinic)", "series": ["Vacancies, alone or with a guest, diffusing along the (100) twin boundary of ZrO2 (monoclinic), in which the moving element or its charge changes", "Diffusion of the O vacancy, at charge +2, along grain boundaries of ZrO2 (monoclinic), in which the boundary changes"], "method": "Plane-wave PAW r²SCAN, at a cutoff of 540 eV, with no spin–orbit coupling, zero-point energy, tunnelling or entropy. The periodic cell has 384 sites and one defect, 10.7 Å from its images. Its size is fixed, as are the atoms at its second boundary, 20.3 Å away. The perfect crystal's cell has 240 sites, and meshes that are about as dense. A learned potential proposed the defect's forms and the hops between them, some of several atoms at once, within about 4.5 Å of the boundary. An optimiser of ours then relaxed on r²SCAN's forces the forms that might be lowest, and the forms and saddles of the lowest routes, aiming at 0.03 eV/Å, on 2 k-points and with a Gaussian smearing of 0.01 eV. Those runs had no spin. Hops in which atoms pass from site to site in a ring round the cell were left out. Each relaxed hop was traced from end to end, in steps that move no atom by more than about 0.7 Å, so a short one may have no points but its ends and its top. No frequencies were calculated. Each energy is a single point on 2 k-points, with a search for lower electronic states, extrapolated from a smearing of 0.01 eV. In the hybrids that search is the program's lighter one. The other methods are such single points on r²SCAN's deciding structures, on 2 k-points, scaled to their own volume of ZrO2: HSE06 (510 eV, lengths × 0.9964), DD-PBE0 (510 eV, lengths × 0.998) and PBEsol (510 eV, lengths × 0.9955). Lengths, charges and moments are r²SCAN's. DD-PBE0 is a dielectric-dependent hybrid, whose share of exact exchange, 0.206, is one over r²SCAN's electronic permittivity of the host. The cell's charge is fixed, on a uniform background, with no correction for its images. Levels are means over the k-points, counted from the perfect crystal's valence edge. One with little share near the defect is the host's. The cell's charge bends the bands, and so shifts them by tenths of an eV or more. A route is a chain of hops that carries the defect on without end, at least partly along the named direction, and its migration barrier is its highest point over that defect's lowest form. Of the host's atoms only O was sent from site to site, so forms and routes with antisites weren't sought, though any that turned up count. They could raise or lower the barrier. The clean boundary has the crystal's composition, and a strongly bound defect may mean that a real one doesn't. Each migration barrier counts from the lowest state in its own cell, so where the boundary binds the mover it can have a higher one than the crystal and still carry more.", "known_errors": "In random cases with a gap, a second search, twice as hard and on another potential, changed the easiest direction's value by 0.14 eV on average (10% of the mean value), and by over 0.1 eV in 2 of 12, and the other direction's by 0.05 eV on average (3% of the mean value), and by over 0.1 eV in 1 of 10. In tests, mostly of metals' grain boundaries, a new search in a cell of about twice the area changed the easiest direction's value by 0.15 eV on average (8% of the mean value), and by over 0.1 eV in 7 of 12, and the other direction's by 0.13 eV on average (6% of the mean value), and by over 0.1 eV in 3 of 11. One ordered boundary or interface at 0 K isn't a real one, which is more disordered and has many routes.", "lab_check": "This sort missed its lab check, of migration barriers in oxides. The mean error of r²SCAN was 2.69 eV for 6 measured activation energies, none in HfO₂ (75% of their size, with all of ours too low). Differences between movers in one oxide were off by 2.33 eV, or 166% of their measured size. A measured one can include the cost of forming the defect, which a migration barrier doesn't.", "clean_boundary": {"method": "r²SCAN", "crystal": "monoclinic", "disorientation_deg": 180.0, "energy_J_m2": 0.067, "excess_volume_A": 0.01, "work_of_separation_J_m2": 3.38, "roomiest_hole_radius_A": 2.05, "roomiest_hole_radius_in_the_bulk_A": 2.04, "repeat_in_coincidence_cells": 1, "found_by": "A search of 5,232 trials on interatomic potentials, ranked by the learned PET-MAD, varied the grains' slide, the boundary's number of atoms and its repeat, at the crystal's composition. r²SCAN relaxed the lowest candidates, and this is the lowest of those that ended soundly, or the simplest that ties with it."}, "gap_of_the_perfect_crystal_eV": {"r²SCAN": 4.15, "HSE06": 5.25, "DD-PBE0": 5.58, "PBEsol": 3.64}, "in_the_perfect_crystal": [{"defect": "the O vacancy", "searched": {"PET-MAD": {"starts": 10, "forms": 2, "paths": 21}, "r²SCAN": {"forms": 2, "paths": 1, "further_tops_looked_at": 2}}, "forms": [{"form": "A", "emptiest_O_site_before_it_was_emptied": {"neighbours_A": {"Zr": [2.05, 2.07, 2.16]}, "next_atom_beyond_those_A": 2.55, "Voronoi_volume_A3": 13.5}, "nearest_atom_to_that_site_now_A": 2.18, "levels": {"r²SCAN": {"highest_filled": {"eV": 0.0, "share_near_the_defect": 0.02}, "lowest_empty": {"eV": 3.81, "share_near_the_defect": 0.79}}, "HSE06": {"highest_filled": {"eV": 0.01, "share_near_the_defect": 0.02}, "lowest_empty": {"eV": 4.89, "share_near_the_defect": 0.79}}}, "over_the_lowest_form_eV": {"r²SCAN": 0.0}}, {"form": "B", "emptiest_O_site_before_it_was_emptied": {"neighbours_A": {"Zr": [2.15, 2.17, 2.26, 2.27]}, "next_atom_beyond_those_A": 2.55, "Voronoi_volume_A3": 12.5}, "nearest_atom_to_that_site_now_A": 2.22, "levels": {"r²SCAN": {"highest_filled": {"eV": 0.0, "share_near_the_defect": 0.02}, "lowest_empty": {"eV": 3.65, "share_near_the_defect": 0.81}}}, "over_the_lowest_form_eV": {"r²SCAN": 0.7}}], "main_hops": [{"hop": 1, "between_forms": ["A", "A"], "atoms_that_move_A": [["O", 2.44]], "O_at_the_top": {"neighbours_A": {"Zr": [2.06, 2.24]}, "next_atom_beyond_those_A": 2.59, "Voronoi_volume_A3": 15.4, "Bader_charge_e": -1.36}, "levels": {"r²SCAN": {"highest_filled": {"eV": -0.01, "share_near_the_defect": 0.04}, "lowest_empty": {"eV": 3.94, "share_near_the_defect": 0.77}}, "HSE06": {"highest_filled": {"eV": -0.0, "share_near_the_defect": 0.03}, "lowest_empty": {"eV": 5.02, "share_near_the_defect": 0.78}}}, "top_over_its_two_ends_eV": {"r²SCAN": [0.7, 0.7]}, "top_over_the_lowest_form_eV": {"r²SCAN": 0.7}}], "lowest_route_in_any_direction": {"hops_in_a_repeat": 2, "repeat_A": 5.33, "highest_hop": 1, "migration_barrier_eV": {"r²SCAN": 0.7, "HSE06": 0.75, "DD-PBE0": 0.74, "PBEsol": 0.68}}}], "at_the_boundary": [{"defect": "the O vacancy", "searched": {"PET-MAD": {"starts": 15, "forms": 3, "paths": 25}, "r²SCAN": {"forms": 3, "paths": 3, "further_tops_looked_at": 2}}, "forms": [{"form": "A", "emptiest_O_site_before_it_was_emptied": {"height_A": 2.21, "neighbours_A": {"Zr": [2.07, 2.07, 2.14]}, "next_atom_beyond_those_A": 2.54, "Voronoi_volume_A3": 13.5}, "nearest_atom_to_that_site_now_A": 2.14, "levels": {"r²SCAN": {"highest_filled": {"eV": 0.13, "share_near_the_defect": 0.0}, "lowest_empty": {"eV": 3.54, "share_near_the_defect": 0.78}}, "HSE06": {"highest_filled": {"eV": 0.15, "share_near_the_defect": 0.0}, "lowest_empty": {"eV": 4.57, "share_near_the_defect": 0.79}}}, "over_the_lowest_form_eV": {"r²SCAN": 0.0}}, {"form": "B", "emptiest_O_site_before_it_was_emptied": {"height_A": 2.89, "neighbours_A": {"Zr": [2.06, 2.07, 2.16]}, "next_atom_beyond_those_A": 2.55, "Voronoi_volume_A3": 13.5}, "nearest_atom_to_that_site_now_A": 2.17, "levels": {"r²SCAN": {"highest_filled": {"eV": 0.15, "share_near_the_defect": 0.0}, "lowest_empty": {"eV": 3.5, "share_near_the_defect": 0.78}}}, "over_the_lowest_form_eV": {"r²SCAN": 0.08}}, {"form": "C", "emptiest_O_site_before_it_was_emptied": {"height_A": 0.26, "neighbours_A": {"Zr": [2.2, 2.2, 2.21, 2.24]}, "next_atom_beyond_those_A": 2.54, "Voronoi_volume_A3": 12.5}, "nearest_atom_to_that_site_now_A": 2.28, "levels": {"r²SCAN": {"highest_filled": {"eV": 0.11, "share_near_the_defect": 0.0}, "lowest_empty": {"eV": 3.36, "share_near_the_defect": 0.81}}}, "over_the_lowest_form_eV": {"r²SCAN": 0.78}}], "main_hops": [{"hop": 1, "between_forms": ["A", "A"], "atoms_that_move_A": [["O", 2.46]], "O_at_the_top": {"height_A": 2.31, "neighbours_A": {"Zr": [2.04, 2.22]}, "next_atom_beyond_those_A": 2.65, "Voronoi_volume_A3": 15.6, "Bader_charge_e": -1.36}, "levels": {"r²SCAN": {"highest_filled": {"eV": 0.13, "share_near_the_defect": 0.0}, "lowest_empty": {"eV": 3.64, "share_near_the_defect": 0.75}}, "HSE06": {"highest_filled": {"eV": 0.15, "share_near_the_defect": 0.0}, "lowest_empty": {"eV": 4.67, "share_near_the_defect": 0.76}}}, "top_over_its_two_ends_eV": {"r²SCAN": [0.69, 0.69]}, "top_over_the_lowest_form_eV": {"r²SCAN": 0.69}}, {"hop": 2, "between_forms": ["A", "B"], "atoms_that_move_A": [["O", 2.26]], "O_at_the_top": {"height_A": 2.54, "neighbours_A": {"Zr": [1.91, 1.91]}, "next_atom_beyond_those_A": 2.54, "Voronoi_volume_A3": 16.0, "Bader_charge_e": -1.27}, "levels": {"r²SCAN": {"highest_filled": {"eV": 0.13, "share_near_the_defect": 0.0}, "lowest_empty": {"eV": 4.03, "share_near_the_defect": 0.14}}, "HSE06": {"highest_filled": {"eV": 0.15, "share_near_the_defect": 0.0}, "lowest_empty": {"eV": 5.11, "share_near_the_defect": 0.15}}}, "top_over_its_two_ends_eV": {"r²SCAN": [0.8, 0.72]}, "top_over_the_lowest_form_eV": {"r²SCAN": 0.8}}, {"hop": 3, "between_forms": ["B", "B"], "atoms_that_move_A": [["O", 2.49]], "O_at_the_top": {"height_A": 2.75, "neighbours_A": {"Zr": [2.06, 2.24]}, "next_atom_beyond_those_A": 2.59, "Voronoi_volume_A3": 15.6, "Bader_charge_e": -1.37}, "levels": {"r²SCAN": {"highest_filled": {"eV": 0.15, "share_near_the_defect": 0.0}, "lowest_empty": {"eV": 3.63, "share_near_the_defect": 0.76}}, "HSE06": {"highest_filled": {"eV": 0.17, "share_near_the_defect": 0.0}, "lowest_empty": {"eV": 4.66, "share_near_the_defect": 0.77}}}, "top_over_its_two_ends_eV": {"r²SCAN": [0.76, 0.76]}, "top_over_the_lowest_form_eV": {"r²SCAN": 0.84}}], "lowest_route_along_[010]": {"hops_in_a_repeat": 4, "repeat_A": {"[010]": 5.23, "[001]": 0.0}, "highest_hop": 3, "migration_barrier_eV": {"r²SCAN": 0.84, "HSE06": 0.9, "DD-PBE0": 0.89, "PBEsol": 0.82}}, "lowest_route_along_[001]": {"hops_in_a_repeat": 2, "repeat_A": {"[010]": 0.0, "[001]": 5.33}, "highest_hop": 1, "migration_barrier_eV": {"r²SCAN": 0.69, "HSE06": 0.75, "DD-PBE0": 0.74, "PBEsol": 0.69}}}], "result": {"in the perfect crystal": {"migration_barrier_eV": {"r²SCAN": 0.7, "HSE06": 0.75, "DD-PBE0": 0.74, "PBEsol": 0.68}}, "along [010]": {"migration_barrier_eV": {"r²SCAN": 0.84, "HSE06": 0.9, "DD-PBE0": 0.89, "PBEsol": 0.82}}, "along [001]": {"migration_barrier_eV": {"r²SCAN": 0.69, "HSE06": 0.75, "DD-PBE0": 0.74, "PBEsol": 0.69}}, "easiest_direction_less_the_perfect_crystal_eV": {"r²SCAN": -0.01, "HSE06": 0.0, "DD-PBE0": 0.0, "PBEsol": 0.01}, "agreement": "In r²SCAN, HSE06, DD-PBE0 and PBEsol the difference is within 0.05 eV of zero. A charged cell gives no segregation energy, so this doesn't say whether the boundary carries more or less than the crystal. A barrier can be higher only because the defect is bound.", "log10_rates": {"about": "The common logarithm of (kT/h) exp(−E/kT), per second, with that migration barrier as E. The prefactor is assumed, and entropies and correlation are left out, so it may be off by a few powers of ten. It's for a defect that is already there.", "at_400_C": {"easiest direction": {"r²SCAN": 8.0, "HSE06": 7.5, "DD-PBE0": 7.6, "PBEsol": 8.0, "spread": 0.5}, "perfect crystal": {"r²SCAN": 7.9, "HSE06": 7.5, "DD-PBE0": 7.6, "PBEsol": 8.1, "spread": 0.6}}, "at_1000_C": {"easiest direction": {"r²SCAN": 10.7, "HSE06": 10.5, "DD-PBE0": 10.5, "PBEsol": 10.7, "spread": 0.2}, "perfect crystal": {"r²SCAN": 10.7, "HSE06": 10.5, "DD-PBE0": 10.5, "PBEsol": 10.7, "spread": 0.2}}}}, "structures": {"of": "the O vacancy, at the boundary, relaxed in r²SCAN", "cell_A": [[10.4503, 5.3304, 0.0], [0.0, 10.6609, 0.0], [0.0, 0.0, 40.6984]], "boundary_at_z_A": 20.35, "symbols": "Zr Zr Zr Zr Zr Zr Zr Zr Zr Zr Zr Zr Zr Zr Zr Zr O O O O O O O O O O O O O O O O Zr Zr Zr Zr Zr Zr Zr Zr Zr Zr Zr Zr Zr Zr Zr Zr Zr Zr Zr Zr Zr Zr Zr Zr Zr Zr Zr Zr Zr Zr Zr Zr Zr Zr Zr Zr Zr Zr Zr Zr Zr Zr Zr Zr Zr Zr Zr Zr Zr Zr Zr Zr Zr Zr Zr Zr Zr Zr Zr Zr Zr Zr Zr Zr Zr Zr Zr Zr Zr Zr Zr Zr Zr Zr Zr Zr Zr Zr Zr Zr Zr Zr Zr Zr Zr Zr Zr Zr Zr Zr Zr Zr Zr Zr Zr Zr Zr Zr Zr Zr Zr Zr Zr Zr Zr Zr Zr Zr Zr Zr Zr Zr O O O O O O O O O O O O O O O O O O O O O O O O O O O O O O O O O O O O O O O O O O O O O O O O O O O O O O O O O O O O O O O O O O O O O O O O O O O O O O O O O O O O O O O O O O O O O O O O O O O O O O O O O O O O O O O O O O O O O O O O O O O O O O O O O O O O O O O O O O O O O O O O O O O O O O O O O O O O O O O O O O O O O O O O O O O O O O O O O O O O O O O O O O O O O O O O O O O O O O O O O O O O O O O O O O O O O O O O O O O O O O O O O O O O O O O O O O O O O O O", "lowest_form_A": [[2.4, 3.08, 1.14], [0.22, 0.42, 1.14], [2.83, 0.42, 39.56], [5.01, 3.08, 39.56], [2.4, 8.41, 1.14], [0.22, 5.75, 1.14], [2.83, 5.75, 39.56], [5.01, 8.41, 39.56], [7.62, 8.41, 1.14], [5.44, 5.75, 1.14], [8.05, 5.75, 39.56], [10.23, 8.41, 39.56], [7.62, 13.74, 1.14], [5.44, 11.08, 1.14], [8.05, 11.08, 39.56], [10.23, 13.74, 39.56], [3.93, 4.39, 0.26], [3.91, 1.72, 0.26], [1.32, 4.39, 40.44], [1.3, 1.72, 40.44], [3.93, 9.72, 0.26], [3.91, 7.06, 0.26], [1.32, 9.72, 40.44], [1.3, 7.06, 40.44], [9.15, 9.72, 0.26], [9.13, 7.06, 0.26], [6.54, 9.72, 40.44], [6.52, 7.06, 40.44], [9.15, 15.05, 0.26], [9.13, 12.38, 0.26], [6.54, 15.05, 40.44], [6.52, 12.38, 40.44], [5.0, 2.15, 3.95], [2.83, 4.82, 3.95], [0.22, 4.87, 6.22], [2.39, 2.2, 6.22], [2.83, 3.98, 9.02], [5.0, 1.31, 9.02], [2.38, 1.37, 11.3], [0.21, 4.03, 11.3], [5.01, 0.48, 14.09], [2.84, 3.16, 14.09], [0.22, 3.19, 16.4], [2.3, 0.52, 16.18], [2.72, 2.42, 19.27], [5.04, 4.92, 19.23], [2.42, 4.96, 21.55], [0.21, 2.25, 21.54], [2.84, 3.18, 24.32], [5.01, 0.51, 24.31], [2.4, 0.47, 26.6], [0.23, 3.13, 26.6], [5.01, 1.36, 29.4], [2.84, 4.02, 29.41], [0.23, 3.97, 31.68], [2.4, 1.31, 31.68], [2.84, 4.86, 34.48], [5.01, 2.2, 34.48], [2.39, 2.15, 36.75], [0.22, 4.81, 36.75], [5.0, 7.48, 3.95], [2.83, 10.15, 3.95], [0.22, 10.2, 6.22], [2.39, 7.54, 6.22], [2.83, 9.31, 9.02], [4.99, 6.64, 9.02], [2.38, 6.69, 11.29], [0.21, 9.36, 11.28], [5.01, 5.81, 14.11], [2.83, 8.45, 14.08], [0.23, 8.51, 16.39], [2.4, 5.86, 16.4], [2.83, 7.59, 19.22], [5.19, 10.15, 19.31], [2.4, 10.23, 21.49], [0.22, 7.6, 21.51], [2.84, 8.52, 24.32], [5.02, 5.84, 24.35], [2.4, 5.79, 26.61], [0.23, 8.46, 26.61], [5.01, 6.69, 29.41], [2.84, 9.35, 29.4], [0.23, 9.3, 31.68], [2.4, 6.64, 31.68], [2.84, 10.2, 34.48], [5.01, 7.53, 34.48], [2.39, 7.48, 36.75], [0.22, 10.14, 36.75], [10.23, 7.48, 3.95], [8.06, 10.15, 3.95], [5.44, 10.2, 6.22], [7.61, 7.54, 6.22], [8.05, 9.31, 9.02], [10.22, 6.64, 9.02], [7.6, 6.7, 11.28], [5.44, 9.36, 11.29], [10.16, 5.8, 14.06], [8.04, 8.48, 14.11], [5.41, 8.55, 16.4], [7.61, 5.86, 16.39], [8.09, 7.56, 19.21], [10.24, 10.27, 19.22], [7.68, 10.26, 21.55], [5.46, 7.56, 21.56], [8.06, 8.51, 24.35], [10.24, 5.84, 24.33], [7.63, 5.79, 26.61], [5.45, 8.46, 26.6], [10.24, 6.69, 29.41], [8.06, 9.35, 29.4], [5.45, 9.3, 31.68], [7.62, 6.64, 31.68], [8.06, 10.2, 34.48], [10.23, 7.53, 34.48], [7.62, 7.48, 36.75], [5.45, 10.14, 36.75], [10.23, 12.81, 3.95], [8.06, 15.48, 3.95], [5.44, 15.53, 6.22], [7.61, 12.86, 6.22], [8.05, 14.64, 9.02], [10.22, 11.97, 9.02], [7.62, 12.03, 11.3], [5.44, 14.69, 11.29], [10.23, 11.13, 14.1], [8.04, 13.8, 14.11], [5.44, 13.86, 16.4], [7.62, 11.21, 16.39], [8.07, 12.93, 19.21], [10.26, 15.59, 19.2], [7.64, 15.58, 21.5], [5.48, 12.92, 21.49], [8.07, 13.84, 24.33], [10.26, 11.19, 24.35], [7.62, 11.12, 26.6], [5.46, 13.78, 26.6], [10.24, 12.02, 29.4], [8.06, 14.68, 29.41], [5.45, 14.63, 31.68], [7.62, 11.97, 31.68], [8.06, 15.52, 34.48], [10.23, 12.86, 34.48], [7.62, 12.81, 36.75], [5.45, 15.48, 36.75], [1.72, 4.81, 2.21], [0.89, 2.14, 2.21], [3.49, 3.05, 2.9], [4.35, 0.38, 2.9], [1.34, 0.77, 4.84], [1.26, 3.44, 4.84], [3.95, 3.59, 5.35], [3.88, 0.92, 5.35], [0.87, 1.31, 7.29], [1.73, 3.97, 7.29], [3.47, 2.2, 7.99], [4.35, 4.87, 7.99], [1.26, 2.6, 9.93], [1.34, 5.26, 9.93], [3.95, 2.75, 10.44], [3.88, 0.08, 10.44], [1.73, 3.14, 12.38], [0.86, 0.47, 12.36], [4.36, 4.03, 13.07], [3.46, 1.36, 13.1], [1.22, 1.75, 14.98], [1.35, 4.41, 15.03], [3.89, 4.58, 15.52], [3.92, 1.89, 15.55], [1.82, 2.14, 17.47], [0.97, 4.87, 17.51], [4.31, 3.15, 18.15], [1.31, 0.99, 20.08], [1.32, 3.66, 20.11], [3.89, 0.9, 20.21], [3.94, 3.62, 20.63], [1.74, 3.2, 22.56], [0.89, 0.51, 22.55], [3.51, 4.95, 23.26], [4.32, 2.25, 23.18], [1.35, 1.9, 25.18], [1.29, 4.56, 25.18], [3.97, 4.41, 25.7], [3.89, 1.75, 25.67], [0.88, 1.35, 27.63], [1.76, 4.02, 27.63], [4.35, 3.12, 28.33], [3.5, 0.46, 28.32], [1.35, 2.74, 30.26], [1.28, 0.07, 30.26], [3.88, 2.59, 30.78], [3.97, 5.26, 30.78], [0.87, 2.2, 32.71], [1.75, 4.86, 32.71], [4.35, 3.97, 33.41], [3.49, 1.3, 33.41], [1.27, 0.92, 35.35], [1.34, 3.58, 35.35], [3.88, 3.43, 35.86], [3.96, 0.77, 35.86], [1.74, 0.38, 37.8], [0.88, 3.05, 37.8], [3.5, 2.14, 38.49], [4.34, 4.81, 38.49], [1.72, 10.14, 2.21], [0.89, 7.47, 2.21], [3.49, 8.38, 2.9], [4.35, 5.71, 2.9], [1.34, 6.1, 4.84], [1.26, 8.77, 4.84], [3.95, 8.92, 5.35], [3.88, 6.25, 5.35], [0.87, 6.64, 7.29], [1.73, 9.31, 7.29], [3.47, 7.53, 7.99], [4.36, 10.2, 8.0], [1.26, 7.93, 9.92], [1.34, 10.59, 9.92], [3.94, 8.08, 10.44], [3.88, 5.41, 10.44], [1.72, 8.46, 12.37], [0.88, 5.8, 12.38], [4.36, 9.36, 13.08], [3.48, 6.69, 13.07], [1.27, 7.08, 15.02], [1.3, 9.75, 14.96], [3.84, 9.92, 15.51], [3.95, 7.26, 15.52], [1.68, 7.55, 17.49], [1.04, 10.24, 17.48], [3.59, 5.93, 18.12], [4.16, 8.77, 18.1], [1.31, 6.3, 20.1], [1.34, 8.96, 20.08], [3.92, 6.27, 20.61], [3.98, 8.91, 20.64], [1.75, 8.53, 22.55], [0.89, 5.87, 22.58], [3.51, 10.27, 23.2], [4.35, 7.6, 23.26], [1.35, 7.24, 25.18], [1.29, 9.9, 25.18], [3.97, 9.75, 25.67], [3.88, 7.08, 25.7], [0.87, 6.68, 27.63], [1.76, 9.35, 27.62], [4.36, 8.46, 28.33], [3.5, 5.79, 28.33], [1.35, 8.07, 30.26], [1.28, 5.4, 30.26], [3.88, 7.92, 30.78], [3.97, 10.59, 30.78], [0.87, 7.53, 32.71], [1.75, 10.19, 32.71], [4.35, 9.3, 33.41], [3.49, 6.63, 33.41], [1.27, 6.25, 35.35], [1.34, 8.91, 35.35], [3.88, 8.76, 35.86], [3.96, 6.1, 35.86], [1.74, 5.71, 37.8], [0.88, 8.38, 37.8], [3.5, 7.47, 38.49], [4.34, 10.14, 38.49], [6.95, 10.14, 2.21], [6.11, 7.47, 2.21], [8.71, 8.38, 2.9], [9.57, 5.71, 2.9], [6.57, 6.1, 4.84], [6.49, 8.77, 4.84], [9.18, 8.92, 5.35], [9.11, 6.25, 5.35], [6.1, 6.64, 7.29], [6.96, 9.31, 7.29], [8.7, 7.53, 7.99], [9.58, 10.2, 7.99], [6.48, 7.93, 9.92], [6.57, 10.6, 9.93], [9.17, 8.08, 10.44], [9.1, 5.42, 10.44], [6.94, 8.48, 12.38], [6.1, 5.8, 12.37], [9.58, 9.36, 13.08], [8.67, 6.71, 13.07], [6.48, 7.1, 15.03], [6.56, 9.76, 15.05], [9.12, 9.9, 15.54], [9.16, 7.25, 15.52], [6.88, 7.64, 17.51], [6.02, 10.38, 17.46], [8.78, 5.89, 18.11], [9.58, 8.53, 18.14], [6.54, 6.27, 20.1], [6.58, 8.93, 20.11], [9.15, 6.27, 20.6], [9.17, 8.94, 20.6], [6.99, 8.51, 22.56], [6.12, 5.83, 22.57], [8.74, 10.29, 23.26], [9.57, 7.61, 23.25], [6.57, 7.23, 25.19], [6.51, 9.89, 25.17], [9.2, 9.75, 25.7], [9.11, 7.08, 25.7], [6.1, 6.68, 27.63], [6.98, 9.35, 27.62], [9.58, 8.46, 28.33], [8.72, 5.79, 28.33], [6.57, 8.07, 30.26], [6.5, 5.4, 30.26], [9.11, 7.92, 30.78], [9.19, 10.58, 30.78], [6.1, 7.53, 32.71], [6.97, 10.19, 32.71], [9.58, 9.3, 33.41], [8.72, 6.64, 33.42], [6.5, 6.25, 35.35], [6.57, 8.91, 35.35], [9.11, 8.76, 35.86], [9.19, 6.1, 35.86], [6.96, 5.71, 37.8], [6.1, 8.38, 37.8], [8.72, 7.47, 38.49], [9.56, 10.14, 38.49], [6.95, 15.47, 2.21], [6.11, 12.8, 2.21], [8.71, 13.71, 2.9], [9.57, 11.04, 2.9], [6.57, 11.43, 4.84], [6.49, 14.1, 4.84], [9.18, 14.25, 5.35], [9.11, 11.58, 5.35], [6.1, 11.97, 7.29], [6.96, 14.64, 7.29], [8.7, 12.86, 7.99], [9.58, 15.53, 7.99], [6.48, 13.26, 9.93], [6.56, 15.93, 9.92], [9.17, 13.41, 10.44], [9.11, 10.75, 10.44], [6.95, 13.79, 12.38], [6.1, 11.14, 12.37], [9.55, 14.7, 13.05], [8.7, 12.02, 13.08], [6.48, 12.42, 15.02], [6.57, 15.09, 15.02], [9.1, 15.24, 15.52], [9.17, 12.57, 15.52], [6.97, 12.96, 17.46], [6.13, 15.6, 17.48], [8.75, 11.2, 18.13], [9.57, 13.9, 18.12], [6.59, 11.61, 20.11], [6.55, 14.27, 20.08], [9.16, 11.61, 20.61], [9.18, 14.28, 20.59], [6.96, 13.83, 22.54], [6.08, 11.16, 22.51], [8.73, 15.6, 23.24], [9.57, 12.95, 23.24], [6.57, 12.56, 25.16], [6.51, 15.22, 25.19], [9.2, 15.07, 25.69], [9.11, 12.42, 25.7], [6.1, 12.01, 27.62], [6.98, 14.68, 27.63], [9.58, 13.79, 28.33], [8.72, 11.12, 28.33], [6.57, 13.4, 30.26], [6.5, 10.73, 30.26], [9.11, 13.25, 30.78], [9.19, 15.92, 30.78], [6.1, 12.86, 32.71], [6.98, 15.52, 32.71], [9.58, 14.63, 33.41], [8.72, 11.96, 33.41], [6.5, 11.58, 35.35], [6.57, 14.24, 35.35], [9.11, 14.09, 35.86], [9.19, 11.43, 35.86], [6.96, 11.04, 37.8], [6.1, 13.71, 37.8], [8.72, 12.8, 38.49], [9.56, 15.47, 38.49]], "top_of_the_easiest_route_A": [[2.4, 3.08, 1.14], [0.22, 0.42, 1.14], [2.83, 0.42, 39.56], [5.01, 3.08, 39.56], [2.4, 8.41, 1.14], [0.22, 5.75, 1.14], [2.83, 5.75, 39.56], [5.01, 8.41, 39.56], [7.62, 8.41, 1.14], [5.44, 5.75, 1.14], [8.05, 5.75, 39.56], [10.23, 8.41, 39.56], [7.62, 13.74, 1.14], [5.44, 11.08, 1.14], [8.05, 11.08, 39.56], [10.23, 13.74, 39.56], [3.93, 4.39, 0.26], [3.91, 1.72, 0.26], [1.32, 4.39, 40.44], [1.3, 1.72, 40.44], [3.93, 9.72, 0.26], [3.91, 7.06, 0.26], [1.32, 9.72, 40.44], [1.3, 7.06, 40.44], [9.15, 9.72, 0.26], [9.13, 7.06, 0.26], [6.54, 9.72, 40.44], [6.52, 7.06, 40.44], [9.15, 15.05, 0.26], [9.13, 12.38, 0.26], [6.54, 15.05, 40.44], [6.52, 12.38, 40.44], [5.01, 2.14, 3.95], [2.84, 4.81, 3.95], [0.23, 4.86, 6.22], [2.4, 2.19, 6.22], [2.85, 3.96, 9.02], [5.02, 1.29, 9.03], [2.4, 1.35, 11.3], [0.24, 4.01, 11.29], [5.02, 0.48, 14.07], [2.83, 3.09, 14.14], [0.28, 3.12, 16.42], [2.44, 0.33, 16.44], [2.7, 2.44, 19.32], [5.01, 4.97, 19.22], [2.39, 5.0, 21.56], [0.17, 2.29, 21.54], [2.8, 3.21, 24.33], [4.99, 0.55, 24.31], [2.37, 0.5, 26.6], [0.2, 3.16, 26.6], [4.99, 1.38, 29.41], [2.82, 4.05, 29.41], [0.21, 3.99, 31.68], [2.38, 1.32, 31.68], [2.82, 4.88, 34.48], [5.0, 2.21, 34.48], [2.39, 2.16, 36.75], [0.22, 4.82, 36.75], [5.01, 7.48, 3.95], [2.84, 10.14, 3.95], [0.23, 10.19, 6.22], [2.4, 7.52, 6.22], [2.84, 9.29, 9.03], [5.01, 6.62, 9.02], [2.4, 6.67, 11.29], [0.22, 9.35, 11.3], [5.01, 5.76, 14.1], [2.85, 8.44, 14.06], [0.17, 8.51, 16.4], [2.42, 5.87, 16.4], [2.7, 7.65, 19.25], [5.09, 10.28, 19.26], [2.36, 10.29, 21.49], [0.16, 7.64, 21.52], [2.81, 8.55, 24.31], [5.0, 5.88, 24.35], [2.38, 5.82, 26.6], [0.2, 8.49, 26.6], [4.99, 6.71, 29.41], [2.82, 9.38, 29.4], [0.21, 9.32, 31.68], [2.38, 6.66, 31.68], [2.82, 10.21, 34.48], [5.0, 7.54, 34.48], [2.39, 7.49, 36.75], [0.22, 10.15, 36.75], [10.23, 7.48, 3.95], [8.06, 10.14, 3.95], [5.45, 10.19, 6.22], [7.62, 7.52, 6.22], [8.08, 9.29, 9.02], [10.24, 6.63, 9.03], [7.63, 6.68, 11.3], [5.47, 9.34, 11.28], [10.25, 5.78, 14.13], [8.12, 8.44, 14.09], [5.49, 8.54, 16.24], [7.6, 5.84, 16.39], [8.03, 7.61, 19.2], [10.21, 10.28, 19.2], [7.62, 10.28, 21.53], [5.42, 7.59, 21.52], [8.02, 8.55, 24.34], [10.21, 5.87, 24.34], [7.6, 5.83, 26.61], [5.42, 8.49, 26.6], [10.22, 6.71, 29.41], [8.04, 9.38, 29.4], [5.43, 9.32, 31.68], [7.61, 6.66, 31.68], [8.05, 10.21, 34.48], [10.22, 7.54, 34.48], [7.61, 7.49, 36.75], [5.44, 10.15, 36.75], [10.23, 12.81, 3.95], [8.06, 15.47, 3.95], [5.45, 15.52, 6.22], [7.62, 12.86, 6.22], [8.06, 14.62, 9.02], [10.24, 11.96, 9.02], [7.64, 12.01, 11.29], [5.45, 14.67, 11.3], [10.25, 11.11, 14.11], [8.06, 13.78, 14.1], [5.43, 13.83, 16.41], [7.63, 11.18, 16.39], [8.03, 12.95, 19.22], [10.19, 15.62, 19.21], [7.6, 15.61, 21.51], [5.43, 12.97, 21.5], [8.03, 13.88, 24.34], [10.22, 11.22, 24.34], [7.6, 11.15, 26.6], [5.43, 13.82, 26.6], [10.22, 12.04, 29.4], [8.04, 14.7, 29.41], [5.43, 14.65, 31.68], [7.61, 11.98, 31.68], [8.05, 15.54, 34.48], [10.22, 12.87, 34.48], [7.61, 12.82, 36.75], [5.44, 15.48, 36.75], [1.73, 4.81, 2.21], [0.89, 2.14, 2.21], [3.49, 3.04, 2.9], [4.35, 0.38, 2.9], [1.35, 0.76, 4.84], [1.27, 3.43, 4.84], [3.96, 3.58, 5.35], [3.89, 0.91, 5.35], [0.89, 1.3, 7.29], [1.74, 3.96, 7.29], [3.49, 2.19, 7.99], [4.37, 4.85, 7.99], [1.28, 2.58, 9.94], [1.36, 5.24, 9.93], [3.96, 2.73, 10.45], [3.9, 0.06, 10.44], [1.74, 3.1, 12.4], [0.91, 0.44, 12.4], [4.36, 3.99, 13.1], [3.49, 1.35, 13.08], [1.29, 1.69, 15.06], [1.35, 4.37, 15.05], [3.88, 4.56, 15.54], [3.96, 1.84, 15.59], [1.85, 2.1, 17.52], [1.04, 4.85, 17.55], [4.26, 3.22, 18.17], [1.27, 1.02, 20.09], [1.29, 3.7, 20.14], [3.88, 1.0, 20.38], [3.91, 3.69, 20.65], [1.71, 3.22, 22.56], [0.86, 0.55, 22.55], [3.46, 5.0, 23.28], [4.3, 2.31, 23.2], [1.32, 1.93, 25.18], [1.25, 4.6, 25.18], [3.95, 4.44, 25.7], [3.86, 1.78, 25.68], [0.85, 1.38, 27.63], [1.73, 4.04, 27.63], [4.33, 3.15, 28.33], [3.48, 0.49, 28.32], [1.33, 2.76, 30.26], [1.26, 0.1, 30.26], [3.86, 2.61, 30.78], [3.95, 5.28, 30.78], [0.86, 2.21, 32.71], [1.74, 4.88, 32.71], [4.34, 3.98, 33.42], [3.48, 1.32, 33.42], [1.26, 0.93, 35.35], [1.34, 3.59, 35.35], [3.87, 3.44, 35.86], [3.95, 0.78, 35.86], [1.73, 0.38, 37.8], [0.87, 3.05, 37.8], [3.5, 2.15, 38.49], [4.34, 4.81, 38.49], [1.73, 10.14, 2.21], [0.89, 7.47, 2.21], [3.49, 8.37, 2.9], [4.35, 5.71, 2.9], [1.35, 6.09, 4.84], [1.27, 8.76, 4.84], [3.96, 8.91, 5.35], [3.89, 6.24, 5.35], [0.88, 6.63, 7.29], [1.74, 9.29, 7.29], [3.49, 7.52, 7.99], [4.37, 10.18, 7.99], [1.27, 7.91, 9.93], [1.36, 10.58, 9.94], [3.97, 8.05, 10.44], [3.9, 5.39, 10.44], [1.74, 8.43, 12.37], [0.9, 5.77, 12.38], [4.38, 9.33, 13.04], [3.49, 6.66, 13.07], [1.28, 7.04, 15.04], [1.38, 9.7, 15.05], [3.94, 9.87, 15.42], [3.98, 7.25, 15.52], [1.67, 7.6, 17.49], [0.81, 10.29, 17.45], [3.7, 6.19, 18.08], [3.51, 9.87, 18.04], [1.29, 6.37, 20.08], [1.25, 9.01, 20.11], [3.86, 6.32, 20.62], [3.96, 8.93, 20.5], [1.73, 8.55, 22.53], [0.84, 5.9, 22.56], [3.49, 10.3, 23.18], [4.32, 7.64, 23.24], [1.32, 7.26, 25.17], [1.26, 9.93, 25.17], [3.94, 9.78, 25.66], [3.85, 7.12, 25.69], [0.85, 6.71, 27.62], [1.73, 9.38, 27.62], [4.33, 8.49, 28.33], [3.47, 5.82, 28.33], [1.33, 8.09, 30.26], [1.26, 5.43, 30.26], [3.86, 7.94, 30.78], [3.95, 10.61, 30.77], [0.86, 7.54, 32.71], [1.74, 10.21, 32.71], [4.34, 9.31, 33.41], [3.48, 6.65, 33.42], [1.26, 6.26, 35.35], [1.34, 8.92, 35.35], [3.87, 8.77, 35.86], [3.95, 6.11, 35.86], [1.73, 5.72, 37.8], [0.87, 8.38, 37.8], [3.5, 7.48, 38.49], [4.34, 10.14, 38.49], [6.95, 10.14, 2.21], [6.11, 7.47, 2.21], [8.72, 8.37, 2.9], [9.58, 5.71, 2.9], [6.58, 6.09, 4.84], [6.5, 8.76, 4.84], [9.18, 8.91, 5.35], [9.12, 6.24, 5.36], [6.11, 6.63, 7.29], [6.97, 9.29, 7.29], [8.72, 7.52, 7.99], [9.6, 10.18, 7.99], [6.51, 7.9, 9.93], [6.59, 10.58, 9.92], [9.2, 8.06, 10.44], [9.12, 5.4, 10.45], [6.99, 8.44, 12.38], [6.12, 5.77, 12.39], [9.61, 9.34, 13.07], [8.74, 6.67, 13.08], [6.51, 7.09, 15.0], [6.61, 9.73, 14.99], [9.14, 9.88, 15.54], [9.2, 7.23, 15.54], [6.78, 7.6, 17.51], [6.1, 10.21, 17.46], [8.69, 5.91, 18.13], [9.57, 8.53, 18.14], [6.5, 6.31, 20.1], [6.51, 8.98, 20.07], [9.1, 6.32, 20.61], [9.13, 8.98, 20.59], [6.95, 8.54, 22.54], [6.07, 5.87, 22.57], [8.7, 10.32, 23.25], [9.54, 7.65, 23.25], [6.54, 7.26, 25.18], [6.48, 9.93, 25.17], [9.16, 9.78, 25.69], [9.08, 7.11, 25.69], [6.07, 6.71, 27.62], [6.96, 9.38, 27.62], [9.56, 8.48, 28.33], [8.7, 5.82, 28.34], [6.55, 8.09, 30.26], [6.48, 5.43, 30.26], [9.09, 7.94, 30.78], [9.17, 10.6, 30.78], [6.08, 7.54, 32.71], [6.96, 10.21, 32.71], [9.57, 9.31, 33.42], [8.7, 6.65, 33.42], [6.49, 6.26, 35.35], [6.56, 8.92, 35.35], [9.1, 8.77, 35.86], [9.18, 6.11, 35.86], [6.96, 5.72, 37.8], [6.1, 8.38, 37.8], [8.72, 7.48, 38.49], [9.56, 10.14, 38.49], [6.95, 15.47, 2.21], [6.12, 12.8, 2.21], [8.72, 13.7, 2.9], [9.58, 11.04, 2.9], [6.58, 11.42, 4.84], [6.5, 14.09, 4.84], [9.18, 14.24, 5.35], [9.12, 11.57, 5.36], [6.11, 11.96, 7.29], [6.97, 14.62, 7.29], [8.71, 12.85, 7.99], [9.59, 15.52, 8.0], [6.5, 13.24, 9.93], [6.58, 15.9, 9.94], [9.19, 13.39, 10.44], [9.13, 10.72, 10.44], [6.97, 13.78, 12.38], [6.13, 11.11, 12.36], [9.61, 14.66, 13.09], [8.72, 12.0, 13.08], [6.5, 12.4, 15.02], [6.56, 15.06, 15.03], [9.1, 15.22, 15.52], [9.17, 12.55, 15.53], [6.89, 12.88, 17.49], [6.13, 15.56, 17.49], [8.76, 11.22, 18.12], [9.51, 13.9, 18.14], [6.53, 11.65, 20.1], [6.51, 14.31, 20.09], [9.12, 11.64, 20.6], [9.11, 14.31, 20.61], [6.93, 13.87, 22.56], [6.06, 11.21, 22.52], [8.7, 15.64, 23.24], [9.54, 12.99, 23.25], [6.54, 12.59, 25.17], [6.48, 15.26, 25.19], [9.17, 15.11, 25.69], [9.08, 12.44, 25.7], [6.07, 12.04, 27.62], [6.96, 14.7, 27.63], [9.56, 13.82, 28.33], [8.7, 11.15, 28.33], [6.55, 13.42, 30.26], [6.48, 10.76, 30.26], [9.09, 13.27, 30.78], [9.17, 15.94, 30.78], [6.08, 12.87, 32.71], [6.96, 15.54, 32.71], [9.57, 14.64, 33.42], [8.7, 11.98, 33.42], [6.49, 11.59, 35.35], [6.56, 14.25, 35.35], [9.1, 14.1, 35.86], [9.18, 11.44, 35.86], [6.96, 11.04, 37.8], [6.1, 13.71, 37.8], [8.72, 12.81, 38.49], [9.56, 15.47, 38.49]]}, "run_times": ["search for forms and paths on the learned potential PET-MAD (383 atoms): 2,861 s on 16 vCPUs (AMD EPYC).", "r²SCAN relaxations of forms, paths and saddles in the DFT code, 9 runs (383 atoms): 301 to 1,291 s each on 32 vCPUs (AMD EPYC, Intel Xeon).", "search for forms and paths on the learned potential PET-MAD, 7 runs (239 to 383 atoms): 2 to 924 s each on 8 vCPUs (AMD EPYC, Intel Xeon).", "r²SCAN single point, with a search for lower electronic states, in the DFT code, 7 runs (383 to 384 atoms): 42 to 46 s each on one H100.", "HSE06 stresses of the perfect crystal, for its lattice, in the DFT code (12 atoms): 40 s on 16 vCPUs (AMD EPYC).", "HSE06 single point, with a search for lower electronic states, in the DFT code, 5 runs (383 to 384 atoms): 138 to 147 s each on one H100.", "r²SCAN electronic permittivity of the perfect crystal (12 atoms): 41 s on 16 vCPUs (AMD EPYC).", "DD-PBE0 stresses of the perfect crystal, for its lattice, in the DFT code (12 atoms): 44 s on 16 vCPUs (AMD EPYC).", "DD-PBE0 single point, with a search for lower electronic states, in the DFT code, 5 runs (383 to 384 atoms): 167 to 180 s each on one H100.", "PBEsol stresses of the perfect crystal, for its lattice, in the DFT code (12 atoms): 12 s on 16 vCPUs (AMD EPYC).", "PBEsol single point, with a search for lower electronic states, in the DFT code, 5 runs (383 to 384 atoms): 24 to 30 s each on one H100.", "r²SCAN band edges of the perfect crystal (12 atoms): 7 s on 16 vCPUs (Intel Xeon).", "HSE06 band edges of the perfect crystal (12 atoms): 17 s on 16 vCPUs (AMD EPYC).", "DD-PBE0 band edges of the perfect crystal (12 atoms): 18 s on 16 vCPUs (AMD EPYC).", "PBEsol band edges of the perfect crystal (12 atoms): 7 s on 16 vCPUs (AMD EPYC).", "r²SCAN relaxations of forms, paths and saddles in the DFT code, 4 runs (239 atoms): 230 to 828 s each on 16 vCPUs (AMD EPYC).", "r²SCAN single point, with a search for lower electronic states, in the DFT code, 4 runs (239 to 240 atoms): 19 to 30 s each on one H200.", "HSE06 single point, with a search for lower electronic states, in the DFT code, 3 runs (239 to 240 atoms): 51 to 63 s each on one H200.", "DD-PBE0 single point, with a search for lower electronic states, in the DFT code, 3 runs (239 to 240 atoms): 58 to 66 s each on one H200.", "PBEsol single point, with a search for lower electronic states, in the DFT code, 3 runs (239 to 240 atoms): 12 to 16 s each on one H200."]}